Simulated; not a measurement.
{"reaction": "CuCl + Si2H6 → Cu(SiH3) + SiH3Cl", "what": "Silylation in the gas: Cl on Cu changes places with SiH3 on the Si of Si2H6.", "about": "One reaction of two uncharged molecules in the gas. The first is a precursor for atomic layer or chemical vapour deposition, a fragment of one or the product of its earlier exchanges, and the other a co-reactant, etchant, by-product or radical that it may meet. Such reactions run where doses overlap, and are only analogues of those on a surface. The reaction was listed by rule, so the same pair may react faster in another way, and its molecules may never have been made. Each is taken as a monomer, though some, such as BH3 and many of Al's, dimerise. Formulas show which atoms are joined, and no multiple bonds.", "method": {"program": "PySCF 2.15.1, in Gaussian basis sets with density fitting. Elements beyond Kr have scalar-relativistic core potentials, and lighter ones no relativity.", "search": "The learned potential OrbMol-v2 searched each molecule's shapes, conformers and spins. It sought the path from random guesses with the bonds half made, and by drawing the free molecules together, and followed each saddle down on both sides. Isomers of one complex are taken to interconvert freely.", "structures": "The lowest few forms of each molecule and the lowest path's saddles were relaxed in ωB97X-D3(BJ), in def2-TZVP with def2-SVP on C and H. So were that path's intermediates, and the reactants' complex and the deepest one where the potential binds them by over 34 kJ/mol, in one whole spin. That functional also gave the harmonic vibrations (by finite differences), the dipoles, the Mayer bond orders and the Hirshfeld charges, whose free atoms are spherical, spin-restricted Hartree–Fock ones.", "energies": "Single points on those structures in def2-TZVPD, with no counterpoise correction. ωB97M-V is the main method, and each molecule has the spin that is lowest in it. Open shells are unrestricted, and so is a singlet saddle, pair's complex or molecule with a partly filled d shell, where ωB97X-D3(BJ) finds that lower. Those states were tested for stability only in that functional, from which the others start. The d⁰ molecules of Cr, Ru and Os were tested too, unless a doubt says otherwise, but are taken as open shells only where all four functionals prefer that by 8 kJ/mol or more, since exact exchange favours it. Other singlet molecules are restricted and untested. r²SCAN has no exact exchange, and usually puts barriers too low. Spin–orbit coupling is left out, but for the levels of free O, OH and halogen atoms, which are from separate first-order PBE0 runs in our DFT code.", "CCSD(T)": "On restricted Hartree–Fock orbitals with a frozen core, in def2-TZVPP, plus MP2's change on going to def2-QZVPP. It isn't extrapolated to a complete basis. Transition metals' outer s and p shells, and the d shells of Ga to Br and In to I, are correlated in these valence bases with no counterpoise correction, which overbinds their saddles and complexes (by up to 26 kJ/mol, or 39%, in a few tests in MP2).", "thermal_terms": "Ideal gases at 1 bar, of rigid rotors with unscaled harmonic vibrations, each in one conformer. The entropy of modes under about 100 cm⁻¹ is damped by Grimme's formula. All the methods share these terms.", "rates": "Transition-state theory from the free reactants over each saddle, with Eckart's tunnelling. That is in series with their meeting, as hard spheres 5 Å across, and with the products' parting, by detailed balance with such a meeting (or for a single product, with its falling apart at kT/h). They're forward rates, in the limit of high pressure, with any complex in a steady state. An error of 10 kJ/mol changes one eightfold at 300 °C. The shared entropies' error can be tenfold too, and isn't in the spread."}, "known_errors": ["Against measurements on small molecules, ωB97M-V missed three of our five marks. Its reaction enthalpies are off by 7 kJ/mol on average (8%) in 27 cases with no transition metal, which passed, and by 20 (24%) in 14 with one, which missed. Its 16 rates of abstraction are off threefold on average, which passed. Its 12 other rates are off twentyfold, and their changes between like cases by 106%, which missed. The worst are its only two of transition metals: Ti(NMe2)4 with NH3 is ten million times too slow, for no known reason, and Fe(CO)4 with H2, which changes spin, 20,000 times too fast. Its 20 activation energies are off by 7 kJ/mol (42%), which missed. In that order CCSD(T), which lacks that Ti case, is off by 6%, 16%, elevenfold, eightfold and 21%. Four more cases have no calculated rate. Nearly all the rates are of silanes and germanes, and none is of Mo, W, Ru, Rh or Ir, nor of an exchange between centres, a silylation, an addition to an oxo or a transfer of O.", "In 47 random cases with a rate, most of them small, a separate search from other random starts gave one over ten times higher in 1 (2%), by 300,000 times, and over ten times lower in 2.", "DFT refines only the potential's lowest saddle for a stage, unless that fails. "], "molecules": {"CuCl": {"spin": "singlet", "reacting_bonds": ["Cu–Cl 2.08 Å, order 0.94"], "charges_e": ["Cu +0.42"], "dipole_D": 5.57, "symmetry_number": 1}, "Si2H6": {"spin": "singlet", "reacting_bonds": ["Si–Si 2.33 Å, order 0.95"], "charges_e": ["Si +0.20"], "dipole_D": 0.0, "symmetry_number": 6}, "Cu(SiH3)": {"spin": "singlet", "reacting_bonds": ["Cu–Si 2.25 Å, order 1.07"], "charges_e": ["Cu +0.23"], "dipole_D": 3.42, "symmetry_number": 3}, "SiH3Cl": {"spin": "singlet", "reacting_bonds": ["Si–Cl 2.05 Å, order 1.13"], "charges_e": ["Si +0.34"], "dipole_D": 1.34, "symmetry_number": 3}}, "reaction_enthalpy_at_298_K_kJ_mol": {"ωB97M-V": -27.1, "PW6B95-D3(BJ)": -29.5, "PBE0-D3(BJ)": -24.9, "r²SCAN-D4": -36.5, "CCSD(T)": -22.8, "range": "13.7 kJ/mol, 49% of their mean size", "signs": "agree"}, "of_which_zero_point_kJ_mol": 1.3, "reaction_entropy_at_298_K_J_mol_K": 4.9, "ωB97M-V_reaction_free_energy_at_1_bar_kJ_mol": {"100 °C": -28.9, "200 °C": -29.3, "300 °C": -29.6, "400 °C": -29.8}, "paths": [{"whole_spin": "singlet", "tries": 192, "path": "The lowest found. A lower one may exist.", "stages": [{"saddle_between": "the reactants' complex and the products' complex, by descents in DFT", "imaginary_mode_cm-1": "201i", "enthalpy_over_the_free_reactants_at_298_K_kJ_mol": {"ωB97M-V": -21.5, "PW6B95-D3(BJ)": -28.7, "PBE0-D3(BJ)": -31.5, "r²SCAN-D4": -71.3, "CCSD(T)": -30.1, "range": "49.8 kJ/mol, 136% of their mean size", "signs": "agree"}, "of_which_zero_point_kJ_mol": 5.0, "entropy_at_298_K_J_mol_K": -139.6, "parting": ["Cu–Cl 2.15 Å, order 0.71", "Si–Si 3.21 Å, order 0.16"], "forming": ["Cu–Si 2.27 Å, order 0.85", "Si–Cl 2.51 Å, order 0.46"], "other_bonds_between_the_two": ["Cu–Si 2.35 Å, order 0.52"], "charge_on_the_first_reactants_atoms_e": 0.11, "structure_Å": "Cu 0.00 0.00 0.00; Cl -2.13 0.15 -0.19; Si 2.00 -1.06 0.10; H 3.04 -0.21 0.75; H 2.50 -1.41 -1.26; H 1.92 -2.33 0.88; Si -0.99 -2.06 -0.51; H -2.09 -2.28 -1.48; H 0.19 -2.75 -1.10; H -1.28 -2.59 0.84"}], "lowest_complexes_found": [{"what": "the reactants' complex", "enthalpy_over_the_free_reactants_at_298_K_kJ_mol": {"ωB97M-V": -101.1, "PW6B95-D3(BJ)": -106.4, "PBE0-D3(BJ)": -112.9, "r²SCAN-D4": -141.2, "range": "40.1 kJ/mol, 35% of their mean size", "signs": "agree"}, "entropy_at_298_K_J_mol_K": -131.3, "parting": ["Cu–Cl 2.10 Å, order 0.98", "Si–Si 2.35 Å, order 0.88"], "forming": ["Cu–Si 2.39 Å, order 0.49", "Si–Cl 3.81 Å, order 0.00"], "other_bonds_between_the_two": ["Cu–H 1.61 Å, order 0.37"], "charge_on_the_first_reactants_atoms_e": -0.08}]}], "rates": {"°C": [100, 200, 300, 400], "log10_rate_constant_cm3_per_molecule_and_s": {"ωB97M-V": [-10.8, -11.2, -11.5, -11.7], "PW6B95-D3(BJ)": [-9.9, -10.5, -10.9, -11.1], "PBE0-D3(BJ)": [-9.7, -10.2, -10.6, -10.9], "r²SCAN-D4": [-9.4, -9.4, -9.4, -9.3], "CCSD(T)": [-9.8, -10.3, -10.7, -11.0], "range": [1.4, 1.8, 2.1, 2.4]}, "ωB97M-V_log10_chance_per_collision": [-1.3, -1.8, -2.2, -2.4], "ωB97M-V_limited_at_300_°C_by": "a saddle", "ωB97M-V_tunnelling_factor_at_the_highest_saddle": [1.0, 1.0, 1.0, 1.0]}, "doubts": ["Some of these results are doubtful; see the notes after them."], "notes_on_the_results": {"doubts": ["Its highest saddle lies below the free reactants in electronic energy, where transition-state theory overstates the rate. No barrier was sought on the way into the complex before it."]}, "run_times": ["search over shapes, conformers and spins, with the learned potential OrbMol-v2, 4 runs (2 to 8 atoms): 8 to 16 s each on 4 vCPUs (AMD EPYC, Intel Xeon).", "ωB97X-D3(BJ) relaxations and vibrations, and single points in four functionals, in PySCF, 2 runs (2 to 5 atoms): 22 to 77 s each on 16 vCPUs (AMD EPYC).", "ωB97X-D3(BJ) relaxations and vibrations, and single points in four functionals, in PySCF, 2 runs (5 to 8 atoms): 37 to 60 s each on 4 vCPUs (AMD EPYC).", "search for a reaction's path, with the learned potential OrbMol-v2, 2 runs (10 atoms): 203 to 368 s each on 16 vCPUs (AMD EPYC).", "ωB97X-D3(BJ) saddle search and vibrations, and single points in four functionals, in PySCF (10 atoms): 984 s on 8 vCPUs (AMD EPYC).", "ωB97X-D3(BJ) relaxation of a complex, its vibrations, and single points in four functionals, in PySCF (10 atoms): 401 s on 8 vCPUs (AMD EPYC).", "CCSD(T) in a triple-zeta basis, and MP2 in that and a quadruple-zeta one, in PySCF (10 atoms): 1,078 s on 8 vCPUs (Intel Xeon).", "CCSD(T) in a triple-zeta basis, and MP2 in that and a quadruple-zeta one, in PySCF, 4 runs (2 to 8 atoms): 24 to 79 s each on 4 vCPUs (AMD EPYC)."]}